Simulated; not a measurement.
{"property": "how strain changes a point defect's energies", "host": "4H-SiC", "formula": "SiC", "defect": "Ru on a site of Si", "symbol": "Ru_Si", "method": "Plane-wave PAW DFT, in a supercell of 400 sites with one k-point at Γ, Gaussian smearing of 0.01 eV and no symmetry, at 0 K and without vibrations, dispersion or spin–orbit coupling. Each charge starts from its own lowest site, structure and spin, which a search of many sites, rebonded shapes and random moves had found in r²SCAN and HSE06, without strain. HSE06 relaxed the atoms to 0.005 eV/Å without strain, and to 0.01 at each strain of the series. DD-r²SCAN and r²SCAN each moved the atoms again, without strain. Each method has its own lattice and elastic constants, and its cutoff's middle is 390 eV in HSE06, 450 eV in DD-r²SCAN and 450 eV in r²SCAN. DD-r²SCAN is a dielectric-dependent global hybrid on r²SCAN, whose 15.1% of exact exchange is the inverse of r²SCAN's optical permittivity. G₀W₀ gives only the slope of the host's gap, on r²SCAN's orbitals and lattice and among 6×6×2 k-points. Each relaxed cell was searched for lower electronic states, with an open shell's net spin held. A strained one starts from the unstrained structure and magnetic order, so another form may come lower under strain. Dipoles come from the stress less the perfect supercell's, averaged over the defect's own symmetry. Charged formation energies have Kumagai and Oba's correction, with r²SCAN's static permittivity and its slope in the strain. Their dipoles take the band edge's own slope, in place of the program's estimated offset.", "known_error": "Against measurements, and as a share of their mean size, HSE06 missed the volumes of 12 dopants in Si, Ge, GaAs and diamond by 20% on average, the pressure shifts of 16 levels in Si, Ge, GaAs and InP by 19%, and the traceless dipoles of 6 defects in Si and diamond by 26%, with every clear sign right. Most of those levels' shifts are largely the band's own. No other host was checked, and so no oxide or nitride.", "definitions": "Strain and stress are positive in tension. The conventional cell's a lies along x and its b in the plane of x and y, and tensors are listed as xx, yy, zz, yz, xz and xy. The elastic dipole is minus the formation energy's slope in the strain, with the atoms' chemical potentials fixed. The relaxation volume is that energy's slope in the pressure, where 1 Å³ is 6.24 meV/GPa. It's the crystal's change of volume at a fixed number of sites. An atom's listed neighbours are only its nearest, and may leave out bonds that are over about a tenth longer. A charged defect's values depend on where its electrons go, and have the Fermi level tied to the valence band's top unless they name the conduction band. Where a strain splits either edge, dipoles and slopes take its mean, while the series takes the highest valence state and the lowest conduction one. Under biaxial strain the crystal is a film on the named plane with a free face, and under uniaxial stress a bar along the named direction with free sides, both by linear elasticity. Slopes are for the printed orientation under each equivalent plane or direction. The series takes at each sign the one that lowers the energy most, as if the defect could turn. Each charge is oriented and turned by itself, so the difference of two charges' printed slopes needn't be a level's. The values hold only for the printed form and its copies under the host's symmetry. Any form on an unlike site or along an unlike bond (basal instead of along c, or the reverse) wasn't strained, though it can lie close in energy and have slopes of the other sign.", "notes": [], "host_crystal": {"space_group": "P6_3mc", "a_b_c_Å": {"HSE06": [3.073, 3.073, 10.056], "DD-r²SCAN": [3.069, 3.069, 10.048], "r²SCAN": [3.078, 3.078, 10.077]}, "volume_per_atom_Å3": {"HSE06": 10.28, "DD-r²SCAN": 10.25, "r²SCAN": 10.33}, "bulk_modulus_GPa": {"HSE06": 233, "DD-r²SCAN": 235, "r²SCAN": 227}, "elastic_constants_in_HSE06_GPa": {"C11": 528, "C12": 115, "C13": 58, "C33": 577, "C44": 171, "C66": 207}, "band_gap_eV": {"HSE06": 3.15, "DD-r²SCAN": 3.51, "r²SCAN": 2.61}, "gap_under_pressure_meV_per_GPa": {"HSE06": 2.4, "DD-r²SCAN": 3.0, "r²SCAN": 2.2, "G₀W₀": 4.4}, "dipole_to_add_per_unit_charge_for_the_conduction_band_in_HSE06_eV": [-2.6, -2.6, 6.7, 0.0, 0.0, 0.0]}, "states": [{"charge": 1, "net_spin_μB": 1, "structure_in_HSE06": {"point_group_within_0.04_Å": "m", "in_words": "One Ru has 4 C at 1.95 to 1.97 Å, and lies on a site of Si, which in the perfect crystal has 4 neighbours at a mean 1.89 Å. The largest moments, in μB, are 0.69 on Ru.", "nearest_atoms_Å": ["Ru 0.00 0.00 0.00", "C 0.00 -1.85 -0.62", "C 1.59 0.94 -0.65", "C -1.59 0.94 -0.65", "C 0.00 0.01 1.97"]}, "Bader_charges_and_volumes_in_HSE06": "Ru +0.88 e and 13.5 Å³; the perfect host's C -2.87 e and 16.3 Å³; the perfect host's Si +2.87 e and 4.3 Å³", "elastic_dipole_eV": {"HSE06": [7.0, 8.4, 3.4, -0.2, 0.0, 0.0], "DD-r²SCAN": [7.3, 8.7, 3.6, -0.2, 0.0, 0.0], "r²SCAN": [8.0, 8.0, 3.7, 0.0, 0.0, 0.0]}, "relaxation_volume_Å3": {"HSE06": 4.3, "DD-r²SCAN": 4.4, "r²SCAN": 4.6}, "relaxation_volume_with_the_Fermi_level_at_the_conduction_band_Å3": {"HSE06": 4.7, "DD-r²SCAN": 4.9, "r²SCAN": 5.0}, "slopes_of_the_formation_energy": {"meV_per_%_of_biaxial_strain": {"(0 0 1)": {"HSE06": -147, "DD-r²SCAN": -153, "r²SCAN": -154}}, "meV_per_%_of_strain_under_uniaxial_stress": {"[1 0 0]": {"HSE06": -49, "DD-r²SCAN": -52}, "[1 1 0], [0 1 0]": {"DD-r²SCAN": -65}}}}, {"charge": 0, "net_spin_μB": 0, "structure_in_HSE06": {"point_group_within_0.1_Å": "3m", "in_words": "One Ru has 4 C at 1.97 to 2.00 Å, and lies on a site of Si, which in the perfect crystal has 4 neighbours at a mean 1.89 Å.", "nearest_atoms_Å": ["Ru 0.00 0.00 0.00", "C 1.61 -0.93 -0.65", "C 0.00 1.86 -0.65", "C -1.61 -0.93 -0.65", "C 0.00 0.00 2.00"]}, "Bader_charges_and_volumes_in_HSE06": "Ru +0.75 e and 13.8 Å³", "elastic_dipole_eV": {"HSE06": [7.2, 7.2, 7.5, 0.0, 0.0, 0.0], "DD-r²SCAN": [7.5, 7.5, 7.8, 0.0, 0.0, 0.0], "r²SCAN": [7.3, 7.3, 7.6, 0.0, 0.0, 0.0]}, "relaxation_volume_Å3": {"HSE06": 5.0, "DD-r²SCAN": 5.2, "r²SCAN": 5.2}, "slopes_of_the_formation_energy": {"meV_per_%_of_biaxial_strain": {"(0 0 1)": {"HSE06": -129, "DD-r²SCAN": -136, "r²SCAN": -132}}, "meV_per_%_of_strain_under_uniaxial_stress": {"[1 0 0], [1 1 0], [0 1 0]": {"HSE06": -51, "DD-r²SCAN": -54, "r²SCAN": -53}}}}, {"charge": -1, "net_spin_μB": 1, "structure_in_HSE06": {"point_group_within_0.04_Å": "3m", "in_words": "One Ru has 4 C at 2.00 to 2.06 Å, and lies on a site of Si, which in the perfect crystal has 4 neighbours at a mean 1.89 Å. The largest moments, in μB, are 0.43 on Ru.", "nearest_atoms_Å": ["Ru 0.00 0.00 0.00", "C 1.62 -0.94 -0.70", "C 0.00 1.87 -0.70", "C -1.62 -0.94 -0.70", "C 0.00 0.00 2.06"]}, "Bader_charges_and_volumes_in_HSE06": "Ru +0.65 e and 14.3 Å³", "elastic_dipole_eV": {"HSE06": [5.3, 5.3, 15.5, 0.0, 0.0, 0.0], "DD-r²SCAN": [5.7, 5.7, 16.2, 0.0, 0.0, 0.0], "r²SCAN": [5.2, 5.2, 15.4, 0.0, 0.0, 0.0]}, "relaxation_volume_Å3": {"HSE06": 6.0, "DD-r²SCAN": 6.3, "r²SCAN": 6.1}, "relaxation_volume_with_the_Fermi_level_at_the_conduction_band_Å3": {"HSE06": 5.6, "DD-r²SCAN": 5.8, "r²SCAN": 5.7}, "slopes_of_the_formation_energy": {"meV_per_%_of_biaxial_strain": {"(0 0 1)": {"HSE06": -75, "DD-r²SCAN": -84, "r²SCAN": -77}}, "meV_per_%_of_strain_under_uniaxial_stress": {"[1 0 0], [1 1 0], [0 1 0]": {"HSE06": -30, "DD-r²SCAN": -33, "r²SCAN": -31}}}}], "levels": [{"transition": "(+1/0)", "above_the_valence_band_eV": {"HSE06": 0.7, "DD-r²SCAN": 0.87, "r²SCAN": 0.44}, "growth_of_its_distance_from_the_valence_band_meV_per_GPa": {"HSE06": 5, "DD-r²SCAN": 5, "r²SCAN": 4}, "growth_of_its_distance_from_the_conduction_band_meV_per_GPa": {"HSE06": -2, "DD-r²SCAN": -2, "r²SCAN": -1}}, {"transition": "(0/-1)", "above_the_valence_band_eV": {"HSE06": 2.69, "DD-r²SCAN": 2.84, "r²SCAN": 2.31}, "growth_of_its_distance_from_the_valence_band_meV_per_GPa": {"HSE06": 6, "DD-r²SCAN": 7, "r²SCAN": 6}, "growth_of_its_distance_from_the_conduction_band_meV_per_GPa": {"HSE06": -4, "DD-r²SCAN": -4, "r²SCAN": -3}}], "agreement_of_the_methods": "Each of the defect's volumes and slopes has 3 methods. Of the 14 that aren't close to zero, they agree on every sign, and their range is a median 6% of the largest size. They agree on the order of the charges' volumes.", "series_in_HSE06": {"hydrostatic_pressure": {"volume_change_%": [-1.5, 0.0, 1.5], "pressure_GPa": [3.6, 0.0, -3.38], "band_gap_eV": [3.154, 3.146, 3.137], "charge_+1": {"change_in_formation_energy_meV": [96, 0, -92], "the_same_at_the_conduction_band_meV": [104, 0, -100], "mean_distance_from_Ru_to_its_4_nearest_C_Å": [1.949, 1.956, 1.964]}, "charge_0": {"change_in_formation_energy_meV": [112, 0, -107], "mean_distance_from_Ru_to_its_4_nearest_C_Å": [1.972, 1.98, 1.988]}, "charge_-1": {"change_in_formation_energy_meV": [133, 0, -129], "mean_distance_from_Ru_to_its_4_nearest_C_Å": [2.005, 2.014, 2.022]}, "(+1/0)_above_the_valence_band_eV": [0.718, 0.702, 0.686], "(0/-1)_above_the_valence_band_eV": [2.708, 2.687, 2.665]}, "biaxial_strain_on_(0 0 1)": {"strain_%": [-2.0, -1.0, 0.0, 1.0, 2.0], "stress_GPa": [-13.71, -6.58, 0.0, 6.06, 11.62], "volume_change_per_unit_strain": 1.8, "band_gap_eV": [2.986, 3.073, 3.146, 3.145, 3.042], "rise_of_the_valence_top_beyond_its_mean_slope_meV": [14, 3, 0, 62, 158], "charge_+1": {"change_in_formation_energy_meV": [306, 150, 0, -85, -136], "the_same_at_the_conduction_band_meV": [146, 77, 0, -86, -240], "mean_distance_from_Ru_to_its_4_nearest_C_Å": [1.938, 1.947, 1.956, 1.965, 1.975]}, "charge_0": {"change_in_formation_energy_meV": [260, 130, 0, -128, -254], "mean_distance_from_Ru_to_its_4_nearest_C_Å": [1.962, 1.971, 1.98, 1.989, 1.999]}, "charge_-1": {"change_in_formation_energy_meV": [128, 70, 0, -138, -312], "mean_distance_from_Ru_to_its_4_nearest_C_Å": [1.994, 2.004, 2.014, 2.024, 2.034]}, "(+1/0)_above_the_valence_band_eV": [0.656, 0.681, 0.702, 0.659, 0.584], "(0/-1)_above_the_valence_band_eV": [2.554, 2.627, 2.687, 2.677, 2.628]}, "uniaxial_stress_along_[1 0 0]_unless_another_is_named": {"strain_%": [-1.0, 0.0, 1.0], "stress_GPa": [-5.12, 0.0, 4.87], "volume_change_per_unit_strain": 0.71, "band_gap_eV": [3.04, 3.146, 3.068], "rise_of_the_valence_top_beyond_its_mean_slope_meV": [55, 0, 50], "charge_+1": {"direction": ["[1 0 0]", null, "[1 1 0]"], "change_in_formation_energy_meV": [101, 0, -15], "the_same_at_the_conduction_band_meV": [-5, 0, -93], "mean_distance_from_Ru_to_its_4_nearest_C_Å": [1.953, 1.956, 1.96]}, "charge_0": {"change_in_formation_energy_meV": [50, 0, -52], "mean_distance_from_Ru_to_its_4_nearest_C_Å": [1.976, 1.98, 1.984]}, "charge_-1": {"change_in_formation_energy_meV": [-28, 0, -81], "mean_distance_from_Ru_to_its_4_nearest_C_Å": [2.01, 2.014, 2.018]}, "(+1/0)_above_the_valence_band_eV": [0.65, 0.702, 0.665], "(0/-1)_above_the_valence_band_eV": [2.61, 2.687, 2.658]}}, "run_times": ["HSE06 relaxation and search for lower states of the perfect supercell, in the DFT code (400 atoms): 36 s on one H200.", "HSE06 relaxation and search for lower states, in the DFT code, 3 runs (400 atoms): 35 to 87 s each on one H200.", "HSE06 relaxations and searches for lower states under strain of the perfect supercell, in the DFT code, 3 runs (400 atoms): 63 to 113 s each on one H200.", "HSE06 relaxations and searches for lower states under strain of the perfect supercell, in the DFT code (400 atoms): 61 s on one H100.", "HSE06 relaxations and searches for lower states under strain, in the DFT code, 3 runs (400 atoms): 248 to 481 s each on one H200.", "DD-r²SCAN relaxation and search for lower states of the perfect supercell, in the DFT code (400 atoms): 45 s on one H100.", "DD-r²SCAN relaxation and search for lower states, in the DFT code, 3 runs (400 atoms): 51 to 102 s each on one H200.", "r²SCAN relaxation and search for lower states of the perfect supercell, in the DFT code (400 atoms): 122 s on 16 vCPUs (AMD EPYC).", "r²SCAN relaxation and search for lower states, in the DFT code, 3 runs (400 atoms): 210 to 324 s each on 16 vCPUs (AMD EPYC)."]}